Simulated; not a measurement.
{"formula": "Li2Pb(OH)6", "space_group": "P2_1/c", "property": "a calculation that gave no result", "of": {"calculation": "Bader's analysis"}, "method": {"name": "Bader's analysis, for the crystal as relaxed in r²SCAN", "program": "dft"}, "notes": ["The remaining notes are on the crystal's structure and ground state.", "The gap in r²SCAN is typically 20 to 30% too narrow, by our tests."], "structure": {"cell": {"a": 5.28, "b": 5.538, "c": 10.055, "beta": 114.27}, "sites": [["Li", "4e", 0.4425, 0.255, 0.3455], ["Pb", "2a", 0, 0, 0], ["O", "4e", 0.0924, 0.2468, 0.3621], ["O", "4e", 0.2522, 0.7257, 0.9523], ["O", "4e", 0.4047, 0.0831, 0.1721], ["H", "4e", 0.0568, 0.7509, 0.7355], ["H", "4e", 0.1676, 0.5647, 0.9297], ["H", "4e", 0.4948, 0.6758, 0.3741]], "relaxed_in": "r²SCAN", "starting_structure": "a guess, made by putting other elements into another crystal's structure, and relaxing or resizing it with learned potentials"}, "ground_state": {"method": "r²SCAN", "program": "dft", "energy_above_hull_meV_per_atom": 0, "magnetic_order": "none"}, "notes_on_the_results": {"notes": ["The DFT code has no result, since this run didn't finish."]}, "run_times": {"this_calculation": ["r²SCAN single point with Bader charges, stopped by an error, 3 runs (30 atoms, 168 k-points): 57 s to 1.7 min each on 16 vCPUs, summing to 4.2 min."]}}